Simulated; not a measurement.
{"subject": "Diffusion of O along the Σ9 (221)[1-10] symmetric tilt boundary of Cu (fcc)", "series": ["Solutes and the host's own atoms diffusing along the Σ9 (221)[1-10] symmetric tilt boundary of Cu (fcc), in which the moving element changes", "Diffusion of O along grain boundaries of Cu (fcc), in which the boundary changes", "Diffusion of O along the Σ9 (221)[1-10] symmetric tilt boundary of metals, in which the host changes"], "method": "Plane-wave PAW r²SCAN, at a cutoff of 540 eV, with no spin–orbit coupling, zero-point energy, tunnelling or entropy. The periodic cell has 160 sites and one defect, 9.1 Å from its images. Its size is fixed, as are the atoms at its second boundary, 12.2 Å away. The perfect crystal's cell has 108 sites, and meshes that are about as dense. A learned potential proposed the defect's forms and the hops between them, some of several atoms at once, within about 4.5 Å of the boundary. An optimiser of ours then relaxed on r²SCAN's forces the forms that might be lowest, and the forms and saddles of the lowest routes, aiming at 0.03 eV/Å, on 5 k-points and with a Gaussian smearing of 0.25 eV. Those runs had no spin. Hops in which atoms pass from site to site in a ring round the cell were left out. Each relaxed hop was traced from end to end, in steps that move no atom by more than about 1 Å, so a short one may have no points but its ends and its top. No frequencies were calculated. Each energy is a single point on 31 k-points, with a search for lower electronic states, extrapolated from a smearing of 0.15 eV. There the program solves a few k-points and interpolates to the rest, and the search's trials take a coarser mesh. The other methods are such single points on r²SCAN's deciding structures, on 31 k-points, scaled to their own volume of Cu: PBEsol (510 eV, lengths × 0.9964) and RPBE (510 eV, lengths × 1.0269). Lengths, charges and moments are r²SCAN's. A route is a chain of hops that carries O on without end, at least partly along the named direction, and its migration barrier is its highest point over that defect's lowest form. Each activation energy counts from the lowest state in its own cell, so where the boundary binds the mover it can have a higher one than the crystal and still carry more. An activation energy adds the cost of forming that defect from the lowest state of O in the same cell, with the host's atoms taken from or given to the perfect crystal. O was made to travel only as an interstitial.", "known_errors": "In random cases without a gap, a second search, twice as hard and on another potential, changed the easiest direction's value by 0.03 eV on average (2% of the mean value), and by over 0.1 eV in 4 of 32, and the other direction's by 0.02 eV on average (1% of the mean value), and by over 0.1 eV in 3 of 32. In tests, mostly of metals' grain boundaries, a new search in a cell of about twice the area changed the easiest direction's value by 0.15 eV on average (8% of the mean value), and by over 0.1 eV in 7 of 12, and the other direction's by 0.13 eV on average (6% of the mean value), and by over 0.1 eV in 3 of 11. One ordered boundary or interface at 0 K isn't a real one, which is more disordered and has many routes.", "lab_check": "This sort missed its lab check, of activation energies in metals. Differences between guests in one metal were off by 0.41 eV, or 148% of their measured size. Differences between metals' self-diffusion were off by 0.50 eV, or 54% of their measured size. Most guests' measurements are of the triple product, which includes segregation, and were compared with the route's top over the guest in the perfect crystal. The median of three of our higher-energy boundaries stood for a polycrystal. Each was taken in its easiest direction, though a real polycrystal needs the harder ones too.", "clean_boundary": {"method": "r²SCAN", "crystal": "fcc", "sigma": 9, "disorientation_deg": 38.94, "energy_J_m2": 0.876, "excess_volume_A": 0.25, "work_of_separation_J_m2": 2.66, "roomiest_hole_radius_A": 1.96, "roomiest_hole_radius_in_the_bulk_A": 1.79, "repeat_in_coincidence_cells": 1, "found_by": "A search of 1,177 trials on interatomic potentials, ranked by the learned PET-MAD, varied the grains' slide, the boundary's number of atoms and its repeat, at the crystal's composition. r²SCAN relaxed the lowest candidates, and this is the lowest of those that ended soundly, or the simplest that ties with it."}, "in_the_perfect_crystal": [{"defect": "O on a site", "searched": {"PET-MAD": {"starts": 5, "forms": 1}, "r²SCAN": {"forms": 1}}, "forms": [{"form": "A", "O": {"neighbours_A": {"Cu": [2.0, 2.0, 2.0, 2.0]}, "next_atom_beyond_those_A": 2.66, "Voronoi_volume_A3": 10.8, "from_the_nearest_Cu_site_A": 0.98, "Bader_charge_e": -1.06}, "over_the_lowest_form_eV": {"r²SCAN": 0.0}}], "lowest_form_over_the_lowest_state_of_O_here_eV": {"r²SCAN": 0.28, "PBEsol": 0.25, "RPBE": 0.21}}, {"defect": "O as an interstitial", "searched": {"PET-MAD": {"starts": 23, "forms": 2, "paths": 8}, "r²SCAN": {"forms": 2, "paths": 1}}, "forms": [{"form": "A", "O": {"neighbours_A": {"Cu": [1.96, 1.96, 1.96, 1.97, 1.97, 1.97]}, "next_atom_beyond_those_A": 3.13, "Voronoi_volume_A3": 7.6, "Bader_charge_e": -1.17}, "over_the_lowest_form_eV": {"r²SCAN": 0.0}}, {"form": "B", "O": {"neighbours_A": {"Cu": [1.85, 1.85, 1.85, 1.85]}, "next_atom_beyond_those_A": 2.99, "Voronoi_volume_A3": 9.1, "Bader_charge_e": -1.09}, "over_the_lowest_form_eV": {"r²SCAN": 0.46}}], "lowest_form_over_the_lowest_state_of_O_here_eV": {"r²SCAN": 0.0, "PBEsol": 0.0, "RPBE": 0.0}, "main_hops": [{"hop": 1, "between_forms": ["A", "B"], "atoms_that_move_A": [["O", 1.54]], "O_at_the_top": {"neighbours_A": {"Cu": [1.84, 1.84, 1.85, 2.1]}, "next_atom_beyond_those_A": 2.49, "Voronoi_volume_A3": 8.6, "Bader_charge_e": -1.1}, "top_over_its_two_ends_eV": {"r²SCAN": [0.59, 0.14]}, "top_over_the_lowest_form_eV": {"r²SCAN": 0.59}}], "lowest_route_in_any_direction": {"hops_in_a_repeat": 2, "repeat_A": 2.53, "highest_hop": 1, "migration_barrier_eV": {"r²SCAN": 0.59, "PBEsol": 0.57, "RPBE": 0.47}}}], "at_the_boundary": [{"defect": "O on a site", "searched": {"PET-MAD": {"starts": 23, "forms": 8}, "r²SCAN": {"forms": 1}}, "forms": [{"form": "A", "O": {"height_A": 0.05, "neighbours_A": {"Cu": [1.99, 2.0, 2.05, 2.09, 2.11]}, "next_atom_beyond_those_A": 2.71, "Voronoi_volume_A3": 9.9, "from_the_nearest_Cu_site_A": 0.87, "Bader_charge_e": -1.1}, "host_atoms_well_off_their_sites": 1, "over_the_lowest_form_eV": {"r²SCAN": 0.0}}], "lowest_form_over_the_lowest_state_of_O_here_eV": {"r²SCAN": 0.27, "PBEsol": 0.28, "RPBE": 0.2}}, {"defect": "O as an interstitial", "searched": {"PET-MAD": {"starts": 74, "forms": 21, "paths": 171}, "r²SCAN": {"forms": 3, "paths": 3, "further_tops_looked_at": 17}}, "forms": [{"form": "A", "O": {"height_A": 0.52, "neighbours_A": {"Cu": [2.01, 2.07, 2.1, 2.12, 2.12, 2.12, 2.56, 2.57]}, "next_atom_beyond_those_A": 3.19, "Voronoi_volume_A3": 9.0, "Bader_charge_e": -1.11}, "over_the_lowest_form_eV": {"r²SCAN": 0.0}}, {"form": "B", "O": {"height_A": 0.37, "neighbours_A": {"Cu": [1.99, 2.03, 2.04, 2.07, 2.09]}, "next_atom_beyond_those_A": 2.4, "Voronoi_volume_A3": 9.1, "Bader_charge_e": -1.1}, "over_the_lowest_form_eV": {"r²SCAN": 0.03}}, {"form": "C", "O": {"height_A": 0.8, "neighbours_A": {"Cu": [1.94, 1.96, 1.98, 2.02, 2.02]}, "next_atom_beyond_those_A": 2.75, "Voronoi_volume_A3": 9.5, "Bader_charge_e": -1.1}, "over_the_lowest_form_eV": {"r²SCAN": 0.08}}], "lowest_form_over_the_lowest_state_of_O_here_eV": {"r²SCAN": 0.0, "PBEsol": 0.0, "RPBE": 0.0}, "main_hops": [{"hop": 1, "between_forms": ["A", "B"], "atoms_that_move_A": [["O", 0.59]], "O_at_the_top": {"height_A": 0.41, "neighbours_A": {"Cu": [2.0, 2.05, 2.06, 2.19, 2.23, 2.25, 2.39, 2.44]}, "next_atom_beyond_those_A": 3.03, "Voronoi_volume_A3": 9.1, "Bader_charge_e": -1.1}, "top_over_its_two_ends_eV": {"r²SCAN": [0.03, 0.01]}, "top_over_the_lowest_form_eV": {"r²SCAN": 0.03}}, {"hop": 2, "between_forms": ["A", "B"], "atoms_that_move_A": [["O", 2.6]], "O_at_the_top": {"height_A": 0.66, "neighbours_A": {"Cu": [1.95, 1.96, 1.98, 2.02]}, "next_atom_beyond_those_A": 2.36, "Voronoi_volume_A3": 9.5, "Bader_charge_e": -1.1}, "top_over_its_two_ends_eV": {"r²SCAN": [0.13, 0.11]}, "top_over_the_lowest_form_eV": {"r²SCAN": 0.13}}, {"hop": 3, "between_forms": ["A", "B"], "atoms_that_move_A": [["O", 3.58]], "O_at_the_top": {"height_A": 0.18, "neighbours_A": {"Cu": [1.84, 1.84, 1.86]}, "next_atom_beyond_those_A": 2.29, "Voronoi_volume_A3": 9.4, "Bader_charge_e": -1.11}, "top_over_its_two_ends_eV": {"r²SCAN": [0.99, 0.97]}, "top_over_the_lowest_form_eV": {"r²SCAN": 0.99}}], "lowest_route_along_[1-10]": {"hops_in_a_repeat": 2, "repeat_A": {"[1-10]": 2.53, "[11-4]": 0.0}, "highest_hop": 2, "migration_barrier_eV": {"r²SCAN": 0.13, "PBEsol": 0.13, "RPBE": 0.09}}, "lowest_route_along_[11-4]": {"hops_in_a_repeat": 4, "repeat_A": {"[1-10]": 7.58, "[11-4]": 7.58}, "highest_hop": 3, "migration_barrier_eV": {"r²SCAN": 0.99, "PBEsol": 1.09, "RPBE": 0.81}}}], "result": {"in the perfect crystal": {"carried_in_r²SCAN_by": "O as an interstitial", "activation_energy_eV": {"r²SCAN": 0.59, "PBEsol": 0.57, "RPBE": 0.47}}, "along [1-10]": {"carried_in_r²SCAN_by": "O as an interstitial", "activation_energy_eV": {"r²SCAN": 0.13, "PBEsol": 0.13, "RPBE": 0.09}}, "along [11-4]": {"carried_in_r²SCAN_by": "O as an interstitial", "activation_energy_eV": {"r²SCAN": 0.99, "PBEsol": 1.09, "RPBE": 0.81}}, "segregation_energy_eV_negative_if_bound": {"r²SCAN": -0.91, "PBEsol": -0.98, "RPBE": -0.76}, "easiest_top_over_the_lowest_state_in_the_perfect_crystal_eV": {"r²SCAN": -0.78, "PBEsol": -0.86, "RPBE": -0.67}, "easiest_direction_less_the_perfect_crystal_eV": {"r²SCAN": -0.46, "PBEsol": -0.45, "RPBE": -0.38}, "agreement": "The methods agree on the sign. In r²SCAN, PBEsol and RPBE the activation energy is lower along the boundary. They span 0.08 eV, or 17% of the largest.", "with_the_segregation_energy_counted": {"about": "That difference plus the segregation energy is the change in the activation energy of the flux of O, while it's dilute and in equilibrium with the perfect crystal. A strongly bound one soon fills its sites, and then gains less.", "easiest_direction_less_the_perfect_crystal_eV": {"r²SCAN": -1.37, "PBEsol": -1.43, "RPBE": -1.13}, "agreement": "The methods agree on the sign. In r²SCAN, PBEsol and RPBE that flux has a lower activation energy along the boundary. They span 0.30 eV, or 21% of the largest."}, "log10_rates": {"about": "The common logarithm of (kT/h) exp(−E/kT), per second, with that activation energy as E. The prefactor is assumed, and entropies and correlation are left out, so it may be off by a few powers of ten.", "at_100_C": {"easiest direction": {"r²SCAN": 11.1, "PBEsol": 11.1, "RPBE": 11.7, "spread": 0.6}, "perfect crystal": {"r²SCAN": 4.9, "PBEsol": 5.2, "RPBE": 6.5, "spread": 1.6}}, "at_400_C": {"easiest direction": {"r²SCAN": 12.2, "PBEsol": 12.2, "RPBE": 12.5, "spread": 0.3}, "perfect crystal": {"r²SCAN": 8.7, "PBEsol": 8.9, "RPBE": 9.6, "spread": 0.9}}}}, "structures": {"of": "O as an interstitial, at the boundary, relaxed in r²SCAN", "cell_A": [[5.0567, 7.5851, 0.0], [-5.0567, 7.5851, 0.0], [0.0, 0.0, 24.3459]], "boundary_at_z_A": 12.17, "symbols": "Cu Cu Cu Cu Cu Cu Cu Cu Cu Cu Cu Cu Cu Cu Cu Cu Cu Cu Cu Cu Cu Cu Cu Cu Cu Cu Cu Cu Cu Cu Cu Cu Cu Cu Cu Cu Cu Cu Cu Cu Cu Cu Cu Cu Cu Cu Cu Cu Cu Cu Cu Cu Cu Cu Cu Cu Cu Cu Cu Cu Cu Cu Cu Cu Cu Cu Cu Cu Cu Cu Cu Cu Cu Cu Cu Cu Cu Cu Cu Cu Cu Cu Cu Cu Cu Cu Cu Cu Cu Cu Cu Cu Cu Cu Cu Cu Cu Cu Cu Cu Cu Cu Cu Cu Cu Cu Cu Cu Cu Cu Cu Cu Cu Cu Cu Cu Cu Cu Cu Cu Cu Cu Cu Cu Cu Cu Cu Cu Cu Cu Cu Cu Cu Cu Cu Cu Cu Cu Cu Cu Cu Cu Cu Cu Cu Cu Cu Cu Cu Cu Cu Cu Cu Cu Cu Cu Cu Cu Cu Cu O", "lowest_form_A": [[-2.53, 8.45, 0.55], [-1.26, 10.5, 1.05], [-2.53, 12.67, 1.56], [-1.26, 8.88, 22.79], [-2.53, 14.29, 23.3], [-1.26, 12.24, 23.8], [0.0, 0.87, 0.55], [1.26, 2.92, 1.05], [0.0, 5.09, 1.56], [1.26, 1.3, 22.79], [0.0, 6.71, 23.3], [1.26, 4.66, 23.8], [0.0, 8.45, 0.55], [1.26, 10.5, 1.05], [0.0, 12.67, 1.56], [1.26, 8.88, 22.79], [0.0, 14.29, 23.3], [1.26, 12.24, 23.8], [2.53, 8.45, 0.55], [3.79, 10.5, 1.05], [2.53, 12.67, 1.56], [3.79, 8.88, 22.79], [2.53, 14.29, 23.3], [3.79, 12.24, 23.8], [-1.26, 14.72, 2.21], [-2.53, 9.26, 2.86], [-1.26, 11.39, 3.38], [-2.52, 13.48, 3.98], [-1.26, 7.98, 4.61], [-2.52, 10.11, 5.18], [-1.26, 12.22, 5.76], [-2.52, 14.3, 6.38], [-1.26, 8.83, 6.96], [-2.52, 10.95, 7.53], [-1.25, 13.04, 8.17], [-2.52, 15.13, 8.77], [-1.25, 9.69, 9.3], [-2.49, 11.79, 9.92], [-1.24, 13.85, 10.62], [-2.5, 8.44, 11.1], [-1.25, 10.51, 11.63], [-2.49, 14.32, 12.74], [-1.25, 12.25, 13.23], [-2.51, 10.08, 13.75], [-1.26, 8.04, 14.42], [-2.52, 13.49, 15.05], [-1.25, 11.35, 15.57], [-2.52, 9.27, 16.18], [-1.26, 14.76, 16.81], [-2.52, 12.63, 17.38], [-1.26, 10.52, 17.96], [-2.52, 8.44, 18.59], [-1.26, 13.91, 19.16], [-2.52, 11.79, 19.74], [-1.26, 9.69, 20.37], [-2.52, 7.6, 20.97], [-1.26, 13.05, 21.49], [-2.53, 10.93, 22.14], [1.27, 7.14, 2.21], [0.0, 1.67, 2.85], [1.27, 3.8, 3.38], [0.0, 5.9, 3.98], [1.27, 0.4, 4.61], [0.01, 2.52, 5.18], [1.27, 4.63, 5.76], [0.01, 6.72, 6.38], [1.28, 1.23, 6.97], [0.01, 3.36, 7.53], [1.28, 5.46, 8.15], [0.01, 7.56, 8.76], [1.28, 2.09, 9.3], [0.02, 4.16, 9.86], [1.33, 6.32, 10.57], [0.02, 0.86, 11.11], [1.31, 2.86, 11.64], [0.01, 6.81, 12.78], [1.31, 4.65, 13.28], [0.02, 2.47, 13.76], [1.27, 0.44, 14.42], [0.01, 5.91, 15.06], [1.27, 3.77, 15.58], [0.01, 1.68, 16.19], [1.27, 7.17, 16.82], [0.01, 5.04, 17.38], [1.27, 2.94, 17.96], [0.0, 0.85, 18.58], [1.27, 6.32, 19.17], [0.0, 4.2, 19.74], [1.27, 2.11, 20.37], [0.0, 0.02, 20.97], [1.27, 5.47, 21.49], [0.0, 3.35, 22.14], [1.27, 14.72, 2.21], [0.0, 9.25, 2.85], [1.27, 11.39, 3.38], [0.0, 13.48, 3.98], [1.27, 7.98, 4.61], [0.01, 10.11, 5.18], [1.27, 12.22, 5.76], [0.01, 14.3, 6.39], [1.28, 8.83, 6.96], [0.01, 10.95, 7.54], [1.28, 13.04, 8.17], [0.01, 15.13, 8.77], [1.28, 9.69, 9.3], [0.02, 11.8, 9.94], [1.27, 13.85, 10.62], [0.02, 8.48, 11.1], [1.29, 10.51, 11.63], [0.01, 14.3, 12.73], [1.27, 12.25, 13.23], [0.02, 10.07, 13.73], [1.28, 8.04, 14.42], [0.01, 13.49, 15.05], [1.27, 11.35, 15.57], [0.01, 9.27, 16.19], [1.27, 14.76, 16.81], [0.01, 12.63, 17.37], [1.27, 10.52, 17.96], [0.0, 8.44, 18.58], [1.27, 13.91, 19.16], [0.0, 11.78, 19.73], [1.27, 9.69, 20.37], [0.0, 7.6, 20.96], [1.27, 13.05, 21.49], [0.0, 10.93, 22.14], [3.8, 14.72, 2.21], [2.53, 9.26, 2.85], [3.8, 11.39, 3.38], [2.53, 13.48, 3.98], [3.8, 7.98, 4.61], [2.54, 10.11, 5.18], [3.8, 12.22, 5.76], [2.54, 14.3, 6.38], [3.8, 8.82, 6.97], [2.54, 10.95, 7.53], [3.8, 13.05, 8.15], [2.54, 15.13, 8.77], [3.8, 9.67, 9.3], [2.53, 11.79, 9.92], [3.76, 13.91, 10.57], [2.54, 8.44, 11.1], [3.79, 10.44, 11.64], [2.52, 14.32, 12.74], [3.77, 12.24, 13.28], [2.54, 10.08, 13.75], [3.81, 8.02, 14.42], [2.54, 13.49, 15.05], [3.8, 11.36, 15.58], [2.54, 9.27, 16.18], [3.8, 14.76, 16.82], [2.53, 12.63, 17.38], [3.8, 10.52, 17.96], [2.53, 8.44, 18.59], [3.8, 13.91, 19.17], [2.53, 11.78, 19.74], [3.8, 9.69, 20.37], [2.53, 7.6, 20.97], [3.8, 13.05, 21.49], [2.53, 10.93, 22.14], [0.01, 5.07, 11.65]], "top_of_the_easiest_route_A": [[-2.53, 8.45, 0.55], [-1.26, 10.5, 1.05], [-2.53, 12.67, 1.56], [-1.26, 8.88, 22.79], [-2.53, 14.29, 23.3], [-1.26, 12.24, 23.8], [0.0, 0.87, 0.55], [1.26, 2.92, 1.05], [0.0, 5.09, 1.56], [1.26, 1.3, 22.79], [0.0, 6.71, 23.3], [1.26, 4.66, 23.8], [0.0, 8.45, 0.55], [1.26, 10.5, 1.05], [0.0, 12.67, 1.56], [1.26, 8.88, 22.79], [0.0, 14.29, 23.3], [1.26, 12.24, 23.8], [2.53, 8.45, 0.55], [3.79, 10.5, 1.05], [2.53, 12.67, 1.56], [3.79, 8.88, 22.79], [2.53, 14.29, 23.3], [3.79, 12.24, 23.8], [-1.26, 14.73, 2.21], [-2.53, 9.26, 2.86], [-1.26, 11.4, 3.38], [-2.52, 13.49, 3.98], [-1.26, 8.0, 4.61], [-2.52, 10.13, 5.18], [-1.26, 12.23, 5.77], [-2.52, 14.32, 6.37], [-1.26, 8.86, 6.96], [-2.52, 10.97, 7.54], [-1.25, 13.07, 8.17], [-2.5, 15.18, 8.74], [-1.26, 9.71, 9.32], [-2.49, 11.82, 9.92], [-1.21, 13.89, 10.59], [-2.5, 8.45, 11.14], [-1.22, 10.51, 11.64], [-2.48, 14.29, 12.73], [-1.22, 12.23, 13.27], [-2.49, 10.03, 13.76], [-1.23, 7.98, 14.38], [-2.5, 13.48, 15.07], [-1.25, 11.33, 15.58], [-2.5, 9.22, 16.17], [-1.25, 14.74, 16.82], [-2.51, 12.61, 17.39], [-1.25, 10.5, 17.96], [-2.52, 8.42, 18.59], [-1.25, 13.9, 19.17], [-2.52, 11.77, 19.74], [-1.26, 9.68, 20.36], [-2.52, 7.59, 20.97], [-1.26, 13.04, 21.49], [-2.53, 10.93, 22.14], [1.27, 7.14, 2.21], [0.0, 1.68, 2.85], [1.27, 3.81, 3.38], [0.0, 5.9, 3.98], [1.27, 0.41, 4.61], [0.01, 2.54, 5.18], [1.27, 4.65, 5.75], [0.0, 6.74, 6.37], [1.27, 1.26, 6.96], [0.01, 3.39, 7.53], [1.28, 5.49, 8.13], [0.0, 7.6, 8.75], [1.28, 2.11, 9.31], [-0.03, 4.21, 9.86], [1.33, 6.42, 10.49], [0.03, 0.87, 11.13], [1.31, 2.86, 11.65], [0.02, 6.67, 12.72], [1.31, 4.6, 13.4], [0.01, 2.44, 13.76], [1.29, 0.4, 14.4], [0.01, 5.88, 15.07], [1.29, 3.73, 15.63], [0.02, 1.64, 16.18], [1.28, 7.15, 16.82], [0.01, 5.03, 17.39], [1.28, 2.91, 17.97], [0.01, 0.83, 18.59], [1.27, 6.31, 19.17], [0.01, 4.18, 19.74], [1.27, 2.1, 20.37], [0.01, 0.01, 20.97], [1.27, 5.46, 21.49], [0.0, 3.34, 22.14], [1.27, 14.73, 2.21], [0.0, 9.26, 2.85], [1.27, 11.4, 3.38], [0.0, 13.49, 3.98], [1.27, 8.0, 4.61], [0.01, 10.13, 5.18], [1.27, 12.23, 5.77], [0.01, 14.32, 6.39], [1.28, 8.85, 6.96], [0.01, 10.97, 7.55], [1.28, 13.06, 8.17], [0.02, 15.16, 8.76], [1.28, 9.7, 9.31], [0.02, 11.82, 9.95], [1.29, 13.88, 10.6], [0.02, 8.46, 11.14], [1.29, 10.5, 11.63], [0.03, 14.27, 12.72], [1.28, 12.22, 13.24], [0.03, 10.05, 13.74], [1.28, 7.99, 14.39], [0.02, 13.47, 15.05], [1.28, 11.33, 15.58], [0.02, 9.24, 16.17], [1.28, 14.73, 16.81], [0.01, 12.61, 17.38], [1.28, 10.5, 17.96], [0.01, 8.42, 18.58], [1.27, 13.89, 19.16], [0.01, 11.77, 19.73], [1.27, 9.68, 20.36], [0.01, 7.59, 20.97], [1.27, 13.04, 21.49], [0.0, 10.93, 22.14], [3.79, 14.73, 2.21], [2.54, 9.26, 2.85], [3.8, 11.4, 3.38], [2.53, 13.49, 3.98], [3.8, 8.0, 4.6], [2.54, 10.13, 5.18], [3.8, 12.23, 5.76], [2.54, 14.32, 6.38], [3.81, 8.85, 6.96], [2.54, 10.97, 7.55], [3.8, 13.07, 8.15], [2.54, 15.17, 8.76], [3.81, 9.7, 9.3], [2.53, 11.82, 9.95], [3.78, 13.93, 10.55], [2.56, 8.46, 11.12], [3.78, 10.48, 11.64], [2.56, 14.25, 12.71], [3.78, 12.2, 13.31], [2.55, 10.04, 13.74], [3.82, 7.99, 14.41], [2.54, 13.47, 15.05], [3.82, 11.32, 15.6], [2.54, 9.24, 16.18], [3.81, 14.74, 16.81], [2.54, 12.61, 17.38], [3.81, 10.5, 17.96], [2.54, 8.42, 18.59], [3.8, 13.9, 19.17], [2.54, 11.77, 19.74], [3.8, 9.68, 20.37], [2.53, 7.59, 20.97], [3.8, 13.04, 21.49], [2.53, 10.93, 22.14], [0.86, 4.83, 11.51]]}, "run_times": ["search for forms and paths on the learned potential PET-MAD, 11 runs (108 to 161 atoms): 2 to 403 s each on 8 vCPUs (AMD EPYC, Intel Xeon).", "search for forms and paths on the learned potential PET-MAD (161 atoms): 2,435 s on 16 vCPUs (AMD EPYC).", "force constants on the learned potential PET-MAD, from which DFT's optimiser starts, 6 runs (160 to 161 atoms): 52 to 145 s each on 8 vCPUs (AMD EPYC, Intel Xeon).", "r²SCAN relaxations of forms, paths and saddles in the DFT code, 8 runs (160 to 161 atoms): 11 to 58 s each on one H100.", "r²SCAN single point, with a search for lower electronic states, in the DFT code, 3 runs (108 to 160 atoms): 441 to 1,738 s each on 16 vCPUs (AMD EPYC, AMD EPYC 9755).", "PBEsol stresses of the perfect crystal, for its lattice, in the DFT code (1 atoms): 4 s on 16 vCPUs (AMD EPYC).", "PBEsol single point, with a search for lower electronic states, in the DFT code, 3 runs (108 to 160 atoms): 281 to 833 s each on 16 vCPUs (AMD EPYC, Intel Xeon 6975P-C).", "RPBE stresses of the perfect crystal, for its lattice, in the DFT code (1 atoms): 5 s on 16 vCPUs (AMD EPYC).", "RPBE single point, with a search for lower electronic states, in the DFT code, 3 runs (108 to 160 atoms): 298 to 829 s each on 16 vCPUs (AMD EPYC, Intel Xeon 6975P-C).", "r²SCAN relaxations of forms, paths and saddles in the DFT code (161 atoms): 889 s on 16 vCPUs (AMD EPYC).", "r²SCAN single point, with a search for lower electronic states, in the DFT code, 10 runs (108 to 161 atoms): 37 to 64 s each on one H100.", "PBEsol single point, with a search for lower electronic states, in the DFT code, 7 runs (108 to 161 atoms): 23 to 33 s each on one H100.", "RPBE single point, with a search for lower electronic states, in the DFT code, 7 runs (108 to 161 atoms): 26 to 39 s each on one H100.", "r²SCAN relaxations of forms, paths and saddles in the DFT code, 4 runs (108 to 109 atoms): 211 to 590 s each on 8 vCPUs (AMD EPYC, Intel Xeon)."]}